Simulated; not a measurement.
{"material": "F-43m ZnTe(111)B on R-3 NiTiO₃(0001)", "family": "junctions of semiconductors and insulators", "design": {"substrate": "NiTiO3", "film": "ZnTe", "fit": 1}, "method": "One abrupt interface between two stoichiometric slabs in vacuum, at 0 K, with the film strained to the substrate. Indices are on the axes of each space group's standard setting. Each crystal was relaxed beforehand in r²SCAN+rVV10 in VASP. The learned potential PET-MAD ranked its faces and endings, and with D3 chose the arrangement, and but for magnetic metals and some other magnets set the film's thinning and inner displacements and each slab's far face, which DFT holds as they are. r²SCAN+rVV10 in our DFT code (PAW, 480 eV, dipole correction) relaxed up to 6 Å on each side of the interface, and the same atoms of each slab alone, for up to three pairs of endings. The values are those of the pair with the highest work of separation less the cost of its two cuts, which is the potential's less what the bare slabs gain in DFT. Band edges are those of the unstrained bulk crystals in HSE06, plus any spin–orbit shift from r²SCAN in VASP, lined up by the atoms' potentials in each slab's middle, and followed to the interface along any field there.", "check_against_measurements": {"summary": "The valence offsets were compared with published measurements on 103 pairs, whatever face was measured, and the conduction offsets on 40, many of them derived from measured gaps. They were 0.91 and 0.93 eV off (root mean square). Half of the valence offsets were within 0.38 eV, but 19 missed by over 1 eV, and the worst by 3.9 eV. Sorted afterwards, those with a face that is said to be made neutral by a partly filled plane, or with a warning of a field, did no better than predicting no change, and those with a gap of over 6 eV were about 1.2 eV off. The work and the dipole are unchecked. About a fifth of the library was added after this comparison: most of its magnets, ordered alloys and semimetals, every crystal of over 24 atoms, and those with Pr, Nd or a noble gas.", "properties": {"valence offset": {"bar": "missed, with a mean error in a change of 0.92 eV, against a bar of 0.35 and 1.76 for predicting no change", "least_change_taken_as_resolved": "0.95 eV"}, "conduction offset": {"bar": "missed, with a mean error in a change of 0.70 eV, against a bar of 0.35 and 1.42 for predicting no change", "least_change_taken_as_resolved": "0.95 eV"}}}, "known_limit": "Our DFT code often warns that a k-mesh, which is shifted off Γ, lacks the crystal's symmetry. For 107 bulk crystals with that warning, the HSE06 gaps were within 0.1 eV of VASP's. Its effect on the slabs is untested.", "warnings": ["HSE06 can miss a magnet's gap by over 1 eV. It makes those of iron(III)'s and chromium(III)'s oxides too wide, and those of manganese(II)'s compounds too narrow.", "Nothing tests how far the two crystals would react in time, or whether this interface could be grown. Other faces, endings or oxygen contents can give very different values."], "caution": "Some of these results are doubtful; see the notes after them.", "substrate": {"formula": "NiTiO3", "space_group": "R-3", "lattice_lengths_A": [5.018, 5.018, 13.658], "face": "(0001)", "cells_in_the_ending": 1, "outer_planes_before_relaxing": "Ni, O₃ at 0.9 Å, Ti at 1.7 Å, Ti at 2.4 Å", "on_the_relaxed_bare_face": "each element's outermost atom lies at a depth of 0.0 Å for Ni, 0.5 Å for O and 1.3 Å for Ti", "hse06_gap_eV": 4.17, "r2scan_rvv10_gap_without_spin_orbit_coupling_eV": 2.34, "spin_orbit_coupling_included": false, "bare_ionisation_energy_eV": 6.54, "bare_electron_affinity_eV": 2.37}, "film": {"formula": "ZnTe", "space_group": "F-43m", "lattice_lengths_A": [6.085, 6.085, 6.085], "face": "(111)B", "cells_in_the_ending": 4, "outer_planes_before_relaxing": "Zn, Te₄ at 2.6 Å", "on_the_relaxed_bare_face": "each element's outermost atom lies at a depth of 0.0 Å for Te and 0.7 Å for Zn", "note": "The lattice lengths are the unstrained crystal's, and the bare levels the strained film's.", "hse06_gap_eV": 2.03, "r2scan_rvv10_gap_without_spin_orbit_coupling_eV": 1.83, "spin_orbit_coupling_included": true, "bare_ionisation_energy_eV": 5.73, "bare_electron_affinity_eV": 3.7}, "fit": "4 cells of ZnTe(111)B on 3 of NiTiO₃(0001), with [01-1] along [10-10], in 65.4 Å² and 176 atoms; the film is strained by +1.0% and +1.0% in the plane and −0.6% along its normal", "values": {"valence_offset_eV": 1.89, "conduction_offset_eV": -0.24, "work_of_separation_J_per_m2": 1.05, "shortest_distance_across_A": 2.0, "interface_dipole_eV": 1.09, "alignment": "straddling (type I), with the lower conduction edge in ZnTe and the higher valence edge in ZnTe"}, "standard_errors": {}, "definitions": {"valence_offset_eV": "The film's valence edge less the substrate's.", "conduction_offset_eV": "The film's conduction edge less the substrate's.", "work_of_separation_J_per_m2": "The energy to part the interface into two relaxed slabs, with the film still strained.", "shortest_distance_across_A": "The shortest distance between an atom of the substrate and one of the film.", "interface_dipole_eV": "How far joining raises the film's levels against the substrate's, from where a common vacuum level puts them."}, "search": ["the learned potential PET-MAD, with D3's dispersion, relaxed 32 placings of 2 pairs of endings, and has a work of separation of 1.09 J/m² for this one", "NiTiO₃ ends, before relaxing and in one cell of its face, in Ni, O₃ at 0.9 Å, Ti at 1.7 Å, Ti at 2.4 Å", "ZnTe(111)B is made neutral by a partly filled outer plane, and ends, before relaxing and in 4 cells of its face, in Zn, Te₄ at 2.6 Å", "the potential has no spin, and was given Mg in place of Ni"], "other_endings": ["in the same DFT with ZnTe ending in Te₃, Zn₄ at 0.9 Å, which ranks 0.95 J/m² behind: valence offset +0.10 eV, conduction offset −2.03 eV, dipole −0.63 eV and work of separation 0.35 J/m², with a bare ionisation energy of 5.80 eV for ZnTe and Te–Ni nearest across (its joined cell's furthest atom, of Zn, moved 0.61 Å; less sure, for a field in a slab, next to no gap in the joined cell and states deep in a bare slab's gap)"], "bonding": "shortest distance across 2.00 Å (Zn–O, the film's atom first); contacts within 1.17 times their covalent radii and 0.7 Å of both atoms' shortest: Zn–O 4.6 per nm² at 2.00 Å, Te–Ni 4.6 per nm² at 2.74–2.75 Å", "magnetism": ["bulk NiTiO₃ is antiferromagnetic, with 1.6 µB on Ni, which came lowest from 8 collinear starts in VASP's r²SCAN before it was relaxed, by 3 meV for each magnetic atom; longer and non-collinear orders weren't tried, and the real crystal's may differ", "in our DFT code's spheres, which differ from VASP's, its magnetic atoms nearest the interface have 1.5 µB on Ni, against 1.5 µB on Ni at the bare face; inside the slab they have 1.6 µB on Ni", "NiTiO₃'s cells are counted as magnetic ones, and its slab's moments needn't cancel", "with spins started as in the bulk, the joined cell has 0.0 µB, and its parts 0.0"], "moments_of_the_structures_atoms_bohr_magnetons": [1.55, 0.08, 0.08, 0.08, 0.01, -0.04, -0.07, -0.07, -0.07, -1.62, -1.63, -0.07, -0.07, -0.07, -0.04, 0.05, 0.07, 0.07, 0.07, 1.62, 1.62, 0.07, 0.07, 0.07, 0.05, -0.04, -0.07, -0.07, -0.07, -1.62, -1.62, -0.07, -0.07, -0.07, -0.04, 0.01, 0.06, 0.06, 0.06, 1.53, 1.55, 0.08, 0.08, 0.08, 0.01, -0.04, -0.07, -0.07, -0.07, -1.62, -1.63, -0.07, -0.07, -0.07, -0.04, 0.05, 0.07, 0.07, 0.07, 1.62, 1.62, 0.07, 0.07, 0.07, 0.05, -0.04, -0.07, -0.07, -0.07, -1.62, -1.62, -0.07, -0.07, -0.07, -0.04, 0.01, 0.06, 0.06, 0.06, 1.53, 1.55, 0.08, 0.08, 0.08, 0.01, -0.04, -0.07, -0.07, -0.07, -1.62, -1.63, -0.07, -0.07, -0.07, -0.04, 0.05, 0.07, 0.07, 0.07, 1.62, 1.62, 0.07, 0.07, 0.07, 0.05, -0.04, -0.07, -0.07, -0.07, -1.62, -1.62, -0.07, -0.07, -0.07, -0.06, 0.01, 0.05, 0.05, 0.05, 1.53, 0.0, 0.0, -0.0, 0.0, 0.0, 0.0, 0.0, 0.0, 0.0, 0.0, 0.0, 0.0, 0.0, 0.0, 0.0, 0.0, 0.0, 0.0, 0.0, 0.0, 0.0, 0.0, 0.0, 0.0, 0.0, 0.0, 0.0, 0.0, 0.0, 0.0, 0.0, 0.0, 0.0, 0.0, 0.0, 0.0, 0.0, 0.0, 0.0, 0.0, 0.0, 0.0, -0.0, 0.0, 0.0, 0.0, 0.0, 0.0, 0.0, 0.0, 0.0, 0.02, 0.02, 0.0, 0.02, 0.01], "structure": {"cell_A": [[7.528, 4.346, 0.0], [-7.528, 4.346, 0.0], [0.0, 0.0, 56.0]], "symbols": "Ni O O O Ti Ti O O O Ni Ni O O O Ti Ti O O O Ni Ni O O O Ti Ti O O O Ni Ni O O O Ti Ti O O O Ni Ni O O O Ti Ti O O O Ni Ni O O O Ti Ti O O O Ni Ni O O O Ti Ti O O O Ni Ni O O O Ti Ti O O O Ni Ni O O O Ti Ti O O O Ni Ni O O O Ti Ti O O O Ni Ni O O O Ti Ti O O O Ni Ni O O O Ti Ti O O O Ni Zn Zn Zn Te Te Te Te Zn Zn Zn Zn Te Te Te Te Zn Zn Zn Zn Te Te Te Te Zn Zn Zn Zn Te Te Te Te Zn Zn Zn Zn Te Te Te Te Zn Zn Zn Zn Te Te Te Te Zn Zn Zn Zn Te Te Te Te Zn", "substrate_atoms": 120, "positions_from_the_learned_potential_A": [[-0.0, 5.8, 7.57], [-3.39, 3.08, 7.92], [1.85, 5.75, 7.92], [-5.99, 4.21, 7.92], [2.51, 7.24, 8.75], [2.51, 4.35, 9.26], [-4.18, 4.21, 10.13], [3.23, 5.86, 10.13], [0.95, 7.32, 10.13], [-0.0, 5.8, 11.09], [-5.02, 2.9, 11.61], [-0.82, 4.49, 12.56], [-0.72, 7.16, 12.56], [1.54, 5.74, 12.56], [0.0, 8.69, 13.35], [-0.0, 5.79, 13.97], [-1.69, 5.65, 14.76], [0.72, 7.33, 14.76], [0.97, 4.4, 14.76], [2.51, 7.24, 15.71], [2.51, 4.35, 16.16], [1.69, 5.94, 17.11], [-5.74, 4.26, 17.11], [-3.48, 2.84, 17.11], [0.0, 5.79, 17.9], [2.51, 7.24, 18.52], [0.82, 7.1, 19.31], [0.72, 4.43, 19.31], [-1.54, 5.85, 19.31], [-7.52, 4.35, 20.23], [-0.01, 5.82, 20.79], [-3.34, 3.04, 21.71], [1.79, 5.72, 21.71], [-5.98, 4.28, 21.71], [2.51, 7.24, 22.56], [2.5, 4.36, 23.11], [-4.13, 4.15, 23.88], [3.16, 5.85, 23.88], [0.98, 7.38, 23.88], [-0.03, 5.96, 24.66], [2.51, 1.45, 7.57], [-0.88, 7.43, 7.92], [-3.17, 5.75, 7.92], [4.05, 4.21, 7.92], [5.02, 2.9, 8.75], [-2.51, 4.35, 9.26], [5.86, 4.21, 10.13], [-1.79, 5.86, 10.13], [3.46, 2.97, 10.13], [2.51, 1.45, 11.09], [5.02, 2.9, 11.61], [-5.84, 4.49, 12.56], [1.79, 2.81, 12.56], [-3.48, 5.74, 12.56], [2.51, 4.35, 13.35], [2.51, 1.45, 13.97], [0.82, 1.31, 14.76], [3.23, 2.98, 14.76], [-4.05, 4.4, 14.76], [-2.51, 7.24, 15.71], [-2.51, 4.35, 16.16], [-3.33, 5.94, 17.11], [4.3, 4.26, 17.11], [-0.97, 7.19, 17.11], [-5.02, 5.79, 17.9], [5.02, 2.9, 18.52], [3.33, 2.76, 19.31], [-4.3, 4.43, 19.31], [0.97, 1.51, 19.31], [2.5, 4.35, 20.23], [-4.99, 5.79, 20.79], [-0.86, 7.41, 21.76], [-3.19, 5.72, 21.76], [4.04, 4.24, 21.76], [5.02, 2.9, 22.66], [-2.51, 4.33, 23.11], [5.92, 4.21, 23.96], [-1.83, 5.8, 23.96], [3.43, 3.03, 23.96], [-4.86, 5.73, 24.66], [5.02, 5.8, 7.57], [1.62, 3.08, 7.92], [-0.66, 1.4, 7.92], [-0.97, 4.21, 7.92], [-0.0, 2.9, 8.75], [-0.0, 8.69, 9.26], [0.84, 4.21, 10.13], [0.72, 1.51, 10.13], [-1.56, 2.97, 10.13], [-2.51, 1.45, 11.09], [-0.0, 2.9, 11.61], [4.2, 4.49, 12.56], [-3.23, 2.81, 12.56], [-0.97, 1.39, 12.56], [-2.51, 4.35, 13.35], [-2.51, 1.45, 13.97], [3.33, 5.65, 14.76], [-1.79, 2.98, 14.76], [5.99, 4.4, 14.76], [0.0, 2.9, 15.71], [7.53, 4.35, 16.16], [-0.82, 1.59, 17.11], [-0.72, 4.26, 17.11], [1.54, 2.84, 17.11], [-2.51, 1.45, 17.9], [-0.0, 2.9, 18.52], [-1.69, 2.76, 19.31], [5.74, 4.43, 19.31], [3.48, 5.85, 19.31], [-2.51, 4.34, 20.23], [5.0, 5.77, 20.79], [1.65, 3.04, 21.72], [-0.7, 1.39, 21.71], [-0.95, 4.25, 21.72], [-0.0, 2.9, 22.48], [-7.51, 4.35, 23.11], [0.79, 4.26, 24.01], [0.78, 1.53, 24.01], [-1.57, 2.9, 24.01], [4.89, 5.69, 24.66], [1.34, 4.94, 48.43], [1.34, 0.91, 48.43], [4.83, 2.92, 48.43], [-3.66, 4.9, 48.41], [3.87, 5.28, 48.41], [-0.22, 2.92, 48.41], [-0.01, 7.27, 48.35], [3.76, 5.1, 45.76], [-3.76, 5.09, 45.76], [-0.0, 7.27, 45.67], [-0.01, 2.92, 45.75], [-1.26, 5.09, 44.85], [-1.26, 0.75, 44.85], [2.51, 2.92, 44.87], [-5.02, 2.92, 44.85], [-1.26, 0.74, 42.22], [-1.26, 5.09, 42.22], [-5.02, 2.92, 42.22], [2.51, 2.92, 42.22], [1.25, 5.09, 41.37], [1.25, 0.75, 41.37], [5.02, 2.92, 41.37], [-2.51, 2.92, 41.37], [1.25, 0.74, 38.73], [1.25, 5.09, 38.73], [-2.51, 2.92, 38.73], [5.02, 2.92, 38.73], [3.76, 5.09, 37.87], [-3.76, 5.09, 37.87], [-0.0, 7.26, 37.87], [-0.0, 2.92, 37.87], [-3.77, 5.09, 35.24], [3.76, 5.09, 35.24], [-0.0, 2.92, 35.24], [-0.0, 7.26, 35.24], [-1.26, 0.75, 34.38], [-1.26, 5.09, 34.38], [-5.02, 2.92, 34.38], [2.51, 2.92, 34.38], [-1.26, 5.09, 31.74], [-1.26, 0.74, 31.74], [2.51, 2.92, 31.74], [-5.02, 2.92, 31.74], [1.24, 0.73, 30.9], [1.27, 5.09, 30.9], [-2.52, 2.94, 30.9], [5.02, 2.92, 30.9], [1.38, 5.18, 28.26], [-6.26, 4.95, 28.26], [5.02, 2.93, 28.26], [-2.65, 2.99, 28.26], [-3.84, 5.18, 27.31], [3.87, 5.12, 27.31], [-0.0, 2.93, 27.69], [-0.04, 7.17, 27.3], [0.0, 2.9, 25.23]], "relaxed_positions_A": [[-0.0, 5.8, 7.57], [-3.39, 3.08, 7.92], [1.85, 5.75, 7.92], [-5.99, 4.21, 7.92], [2.51, 7.24, 8.75], [2.51, 4.35, 9.26], [-4.18, 4.21, 10.13], [3.23, 5.86, 10.13], [0.95, 7.32, 10.13], [-0.0, 5.8, 11.09], [-5.02, 2.9, 11.61], [-0.82, 4.49, 12.56], [-0.72, 7.16, 12.56], [1.54, 5.74, 12.56], [0.0, 8.69, 13.35], [0.0, 5.79, 13.97], [-1.69, 5.65, 14.76], [0.72, 7.33, 14.76], [0.97, 4.4, 14.76], [2.51, 7.24, 15.71], [2.51, 4.35, 16.16], [1.69, 5.94, 17.11], [-5.74, 4.26, 17.11], [-3.48, 2.84, 17.11], [0.0, 5.79, 17.9], [2.51, 7.24, 18.52], [0.82, 7.1, 19.31], [0.72, 4.43, 19.31], [-1.54, 5.85, 19.31], [-7.52, 4.34, 20.28], [-0.0, 5.82, 20.72], [-3.33, 3.03, 21.68], [1.78, 5.72, 21.68], [-5.98, 4.3, 21.68], [2.51, 7.24, 22.53], [2.52, 4.35, 23.07], [-4.16, 4.2, 23.84], [3.21, 5.85, 23.83], [0.95, 7.34, 23.83], [0.01, 5.93, 24.67], [2.51, 1.45, 7.57], [-0.88, 7.43, 7.92], [-3.17, 5.75, 7.92], [4.05, 4.21, 7.92], [5.02, 2.9, 8.75], [-2.51, 4.35, 9.26], [5.86, 4.21, 10.13], [-1.79, 5.86, 10.13], [3.46, 2.97, 10.13], [2.51, 1.45, 11.09], [5.02, 2.9, 11.61], [-5.84, 4.49, 12.56], [1.79, 2.81, 12.56], [-3.48, 5.74, 12.56], [2.51, 4.35, 13.35], [2.51, 1.45, 13.97], [0.82, 1.31, 14.76], [3.23, 2.98, 14.76], [-4.05, 4.4, 14.76], [-2.51, 7.24, 15.71], [-2.51, 4.35, 16.16], [-3.33, 5.94, 17.11], [4.3, 4.26, 17.11], [-0.97, 7.19, 17.11], [-5.02, 5.79, 17.9], [5.02, 2.9, 18.52], [3.33, 2.76, 19.31], [-4.3, 4.43, 19.31], [0.97, 1.51, 19.31], [2.51, 4.35, 20.28], [-5.0, 5.79, 20.72], [-0.85, 7.4, 21.72], [-3.21, 5.73, 21.72], [4.05, 4.26, 21.72], [5.02, 2.9, 22.63], [-2.51, 4.35, 23.07], [5.88, 4.28, 23.89], [-1.74, 5.81, 23.89], [3.4, 2.95, 23.89], [-4.91, 5.72, 24.67], [5.02, 5.8, 7.57], [1.62, 3.08, 7.92], [-0.66, 1.4, 7.92], [-0.97, 4.21, 7.92], [-0.0, 2.9, 8.75], [-0.0, 8.69, 9.26], [0.84, 4.21, 10.13], [0.72, 1.51, 10.13], [-1.56, 2.97, 10.13], [-2.51, 1.45, 11.09], [-0.0, 2.9, 11.61], [4.2, 4.49, 12.56], [-3.23, 2.81, 12.56], [-0.97, 1.39, 12.56], [-2.51, 4.35, 13.35], [-2.51, 1.45, 13.97], [3.33, 5.65, 14.76], [-1.79, 2.98, 14.76], [5.99, 4.4, 14.76], [0.0, 2.9, 15.71], [7.53, 4.35, 16.16], [-0.82, 1.59, 17.11], [-0.72, 4.26, 17.11], [1.54, 2.84, 17.11], [-2.51, 1.45, 17.9], [0.0, 2.9, 18.52], [-1.69, 2.76, 19.31], [5.74, 4.43, 19.31], [3.48, 5.85, 19.31], [-2.51, 4.35, 20.28], [5.0, 5.78, 20.72], [1.67, 3.04, 21.65], [-0.72, 1.38, 21.65], [-0.95, 4.28, 21.65], [-0.0, 2.9, 22.4], [-7.53, 4.34, 23.07], [0.78, 4.26, 23.92], [0.79, 1.54, 23.92], [-1.57, 2.89, 23.92], [4.9, 5.74, 24.67], [1.33, 4.94, 48.33], [1.34, 0.91, 48.32], [4.83, 2.92, 48.32], [-3.66, 4.9, 48.3], [3.86, 5.28, 48.3], [-0.22, 2.92, 48.3], [-0.01, 7.27, 48.24], [3.76, 5.1, 45.65], [-3.77, 5.09, 45.65], [-0.01, 7.27, 45.56], [-0.01, 2.92, 45.64], [-1.26, 5.09, 44.74], [-1.26, 0.75, 44.74], [2.5, 2.92, 44.76], [-5.02, 2.92, 44.74], [-1.26, 0.75, 42.11], [-1.26, 5.09, 42.11], [-5.02, 2.92, 42.11], [2.5, 2.92, 42.11], [1.25, 5.09, 41.26], [1.25, 0.75, 41.26], [5.01, 2.92, 41.26], [-2.51, 2.92, 41.26], [1.25, 0.75, 38.62], [1.25, 5.09, 38.62], [-2.51, 2.92, 38.62], [5.01, 2.92, 38.62], [3.76, 5.09, 37.76], [-3.77, 5.09, 37.76], [-0.0, 7.27, 37.76], [-0.0, 2.92, 37.76], [-3.77, 5.09, 35.13], [3.76, 5.09, 35.13], [-0.0, 2.92, 35.13], [-0.0, 7.26, 35.13], [-1.26, 0.75, 34.27], [-1.26, 5.09, 34.27], [-5.02, 2.92, 34.27], [2.51, 2.92, 34.27], [-1.26, 5.09, 31.63], [-1.26, 0.75, 31.63], [2.5, 2.92, 31.63], [-5.02, 2.92, 31.63], [1.24, 0.72, 30.78], [1.27, 5.1, 30.78], [-2.54, 2.94, 30.78], [5.01, 2.92, 30.77], [1.38, 5.19, 28.13], [-6.25, 4.93, 28.14], [5.02, 2.92, 28.12], [-2.65, 2.98, 28.14], [-3.83, 5.18, 27.13], [3.87, 5.11, 27.13], [-0.0, 2.92, 27.61], [-0.04, 7.16, 27.12], [0.0, 2.9, 25.15]], "largest_force_eV_per_A": 0.068}, "notes_on_the_results": {"warnings": ["ZnTe's bare levels, and so the dipole, are those of its partly filled plane, and may be far from a real surface's. So may the line-up, where the crystals hardly bond.", "Alone, the slab of ZnTe has rearranged, moving an atom of Zn by 3.9 Å. Its bare levels are that slab's, and the work is measured against it."]}, "run_times": ["structure search with the learned potential PET-MAD and D3 (176 atoms): 571 s on 16 vCPUs (AMD EPYC).", "r²SCAN+rVV10 potentials and edges of a bulk crystal in our DFT code, 2 runs (2 to 20 atoms): 4 to 50 s each on 16 vCPUs (AMD EPYC, Intel Xeon).", "HSE06 band edges of a bulk crystal in our DFT code (20 atoms): 26 s on 60 vCPUs (Intel Xeon).", "HSE06 band edges of a bulk crystal in our DFT code (2 atoms): 26 s on 16 vCPUs (Intel Xeon).", "r²SCAN+rVV10 relaxation of a slab in our DFT code, 5 runs (56 to 176 atoms): 72 to 2,317 s each on 16 vCPUs (AMD EPYC, Intel Xeon).", "r²SCAN+rVV10 single point of a slab in our DFT code, 2 runs (176 atoms): 598 to 884 s each on 60 vCPUs (Intel Xeon).", "r²SCAN+rVV10 single point of a slab in our DFT code, 3 runs (56 to 120 atoms): 104 to 241 s each on 16 vCPUs (AMD EPYC, Intel Xeon)."]}